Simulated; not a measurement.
{"property": "migration barrier, by several methods", "host": "SiGe", "host_structure": "ordered zinc-blende", "defect": "interstitial Au", "charge": 1, "unpaired_electrons": 0, "definition": "The highest point of the lowest path that was found on which the guest can travel without end in at least one direction, counted from the defect's lowest form (a form is a relaxed local minimum), at a fixed charge and spin. As for diffusion in equilibrium, the path needn't pass through that form, though a guest that starts there has to get out of it first. The guest may take a host atom's site while that atom stays beside it (within 3.3 Å for the lowest form, unless the path has a lower one, and about 4.7 Å on the way, or 0.3 Å more in the larger cell). It leaves out the energy to form the defect, and any trapping at others. That path is r²SCAN's, for travel in all three dimensions. A rough first look in r²SCAN tried the charges +1, 0 and −1. This one was taken as the lowest of those over part of the gap. It needn't be the stable one at a given Fermi level.", "in_every_method": "The structures are r²SCAN's, in fixed supercells on the host's r²SCAN lattice, and the other methods' values are at those. A method shares the doubts of those that it builds on. There is no zero-point, thermal or spin–orbit term, and the two functionals have no added dispersion term. The values are for supercells with no spin polarisation, and a state with opposite moments on two parts of the defect can be lower. A charged cell has a uniform background, and no correction, which would nearly cancel in a barrier.", "check_against_measurements": "The measured barriers were of guests and vacancies, mostly in silicon, all under 2.1 eV, and none of a halogen. RPA+ and CCSD(T) came no nearer than r²SCAN. The search can miss a lower form or path, which no later method would mend, and a measured barrier can include trapping or be along a harder direction.", "methods": [{"method": "r²SCAN", "program": "dft", "how": "Plane-wave PAW DFT, on the host's r²SCAN lattice, with the supercell fixed and all atoms free. Forms were relaxed from many starts and joined by climbing-image elastic bands, in r²SCAN at 420 eV, in 64 sites with 2×2×2 k-points. The search then went on from its low forms and hops in 216 sites with one mean-value k-point. In all it took 65 relaxations and 24 bands in r²SCAN. r²SCAN's barrier is from single points on the deciding structures, at 520 eV with 2×2×2 k-points. Those runs were made earlier, and aren't among the times below.", "known_error": "It missed 20 measured barriers in covalent semiconductors by 0.11 eV on average (at worst 0.75 too low).", "barrier_eV": 0.41}, {"method": "HSE06", "program": "dft", "how": "r²SCAN's value, plus the change from r²SCAN to HSE06 in self-consistent single points, in 64 sites at 520 eV with 2×2×2 k-points.", "known_error": "It missed 20 measured barriers in covalent semiconductors by 0.14 eV on average (at worst 0.76 too low).", "barrier_eV": 0.31}, {"method": "RPA+ on r²SCAN's orbitals", "program": "dft", "how": "r²SCAN's value, plus the change from r²SCAN to exact exchange with random-phase correlation and a local short-range correction, evaluated once on r²SCAN's orbitals. That is for the whole cell of 64 sites at 500 eV, without the cores' correlation, at the one k-point (½, ½, 0).", "known_error": "It missed 19 measured barriers in covalent semiconductors by 0.11 eV on average (at worst 0.78 too low). Another k-point moved its change by up to 0.24 eV in a test with a small gap, and by 0.03 or less in four others.", "barrier_eV": 0.32, "each_run_with_its_scf": ["15.2 minutes on 32 vCPUs, with 18 GiB", "15.4 minutes on 32 vCPUs, with 18 GiB"]}, {"method": "RPA+ on HSE06's orbitals", "program": "dft", "how": "HSE06's value, plus the change from HSE06 to exact exchange with random-phase correlation and a local short-range correction, evaluated once on HSE06's orbitals. That is for the whole cell of 64 sites at 500 eV, without the cores' correlation, at the one k-point (½, ½, 0).", "known_error": "It missed 20 measured barriers in covalent semiconductors by 0.11 eV on average (at worst 0.77 too low). Other k-points moved its change by up to 0.05 eV in five hops in Si and Ge.", "barrier_eV": 0.3, "each_run_with_its_scf": ["19.7 minutes on 32 vCPUs, with 24 GiB", "21.5 minutes on 32 vCPUs, with 24 GiB"]}, {"method": "CCSD(T) embedded in RPA+", "program": "dft", "how": "The value in RPA+ on HSE06's orbitals, plus the change when coupled cluster with singles, doubles and perturbative triples replaces it for a region around the defect, in the same cell and at the same k-point. It keeps about 8 to 11 virtual natural orbitals for each occupied one, with an MP2 correction for more. The rest of the crystal stays in RPA+.", "known_error": "It missed 20 measured barriers in covalent semiconductors by 0.11 eV on average (at worst 0.73 too low). A larger region or more virtual orbitals moved it by up to 0.03 eV in five simple closed-shell hops.", "why_null": "It wasn't run, since a region of whole shells, with all the nearest neighbours of the atoms that change, would have over about 48 occupied orbitals, the limit that was set for these machines' memory.", "barrier_eV": null}], "structures": {"about": "r²SCAN's places in the smaller cell, in Å, of the atoms near the change, at the minimum and then at the saddle, where like atoms are paired by nearness. The saddle needn't lie beside the minimum, so the arrows needn't show a single hop, and an atom's periodic image may be nearer to the guest than the place that is shown.", "unit_cell_ang": [[5.545, 0.0, 0.0], [0.0, 5.545, 0.0], [0.0, 0.0, 5.545]], "supercell_ang": [[0.0, 0.0, 11.09], [11.09, 0.0, 0.0], [0.0, 11.09, 0.0]], "atoms": ["Au 0.00 0.00 0.00 → 0.53 0.78 -0.78", "Si -2.13 0.84 -0.85 → -2.03 0.78 -0.78", "Si 0.86 -2.13 -0.84 → 0.79 -2.04 -0.81", "Si 0.86 0.85 2.13 → 0.79 0.81 2.04", "Ge -0.66 -0.67 -2.36 → -0.69 -0.77 -2.33", "Ge -0.64 2.35 0.68 → -0.69 2.33 0.77", "Ge 2.36 -0.66 0.67 → 2.24 -0.64 0.64", "Ge 2.14 2.13 -2.13 → 2.24 2.20 -2.20", "Si 0.79 0.78 -3.59 → 0.79 0.75 -3.60", "Si 0.79 3.59 -0.78 → 0.79 3.60 -0.75", "Si 3.60 0.78 -0.78 → 3.62 0.78 -0.78"]}, "run_times": ["r²SCAN single point, in the DFT code, 2 runs (65 atoms): 22 to 43 s each on 16 vCPUs (AMD EPYC).", "HSE06 single point, in the DFT code, 2 runs (65 atoms): 124 to 237 s each on 16 vCPUs (AMD EPYC).", "RPA+ single point on r²SCAN's orbitals, in the DFT code, 2 runs (65 atoms): 916 to 925 s each on 32 vCPUs (AMD EPYC).", "RPA+ single point on HSE06's orbitals, in the DFT code, 2 runs (65 atoms): 1,181 to 1,289 s each on 32 vCPUs (AMD EPYC)."]}